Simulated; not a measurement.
{"material": "P-42₁m BaTe₃(001) on C2/m Al₂O₃(100)", "family": "junctions of semiconductors and insulators", "design": {"substrate": "Al2O3 C2/m", "film": "BaTe3", "fit": 1}, "method": "One abrupt interface between two stoichiometric slabs in vacuum, at 0 K, with the film strained to the substrate. Indices are on the axes of each space group's standard setting. Each crystal was relaxed beforehand in r²SCAN+rVV10 in VASP. The learned potential PET-MAD ranked its faces and endings, and with D3 chose the arrangement, and but for magnetic metals and some other magnets set the film's thinning and inner displacements and each slab's far face, which DFT holds as they are. r²SCAN+rVV10 in our DFT code (PAW, 480 eV, dipole correction) relaxed up to 6 Å on each side of the interface, and the same atoms of each slab alone, for up to three pairs of endings. The values are those of the pair with the highest work of separation less the cost of its two cuts, which is the potential's less what the bare slabs gain in DFT. Band edges are those of the unstrained bulk crystals in HSE06, plus any spin–orbit shift from r²SCAN in VASP, lined up by the atoms' potentials in each slab's middle, and followed to the interface along any field there.", "check_against_measurements": {"summary": "The valence offsets were compared with published measurements on 103 pairs, whatever face was measured, and the conduction offsets on 40, many of them derived from measured gaps. They were 0.91 and 0.93 eV off (root mean square). Half of the valence offsets were within 0.38 eV, but 19 missed by over 1 eV, and the worst by 3.9 eV. Sorted afterwards, those with a face that is said to be made neutral by a partly filled plane, or with a warning of a field, did no better than predicting no change, and those with a gap of over 6 eV were about 1.2 eV off. The work and the dipole are unchecked. About a fifth of the library was added after this comparison: most of its magnets, ordered alloys and semimetals, every crystal of over 24 atoms, and those with Pr, Nd or a noble gas.", "properties": {"valence offset": {"bar": "missed, with a mean error in a change of 0.92 eV, against a bar of 0.35 and 1.76 for predicting no change", "least_change_taken_as_resolved": "0.95 eV"}, "conduction offset": {"bar": "missed, with a mean error in a change of 0.70 eV, against a bar of 0.35 and 1.42 for predicting no change", "least_change_taken_as_resolved": "0.95 eV"}}}, "known_limit": "Our DFT code often warns that a k-mesh, which is shifted off Γ, lacks the crystal's symmetry. For 107 bulk crystals with that warning, the HSE06 gaps were within 0.1 eV of VASP's. Its effect on the slabs is untested.", "warnings": ["Nothing tests how far the two crystals would react in time, or whether this interface could be grown. Other faces, endings or oxygen contents can give very different values."], "caution": "Some of these results are doubtful; see the notes after them.", "substrate": {"formula": "Al2O3", "space_group": "C2/m", "lattice_lengths_A": [11.754, 2.903, 5.61], "face": "(100)", "cells_in_the_ending": 1, "outer_planes_before_relaxing": "AlO₂, Al at 0.9 Å, O₂ at 2.0 Å", "on_the_relaxed_bare_face": "each element's outermost atom lies at a depth of 0.0 Å for O and 0.3 Å for Al", "hse06_gap_eV": 6.64, "r2scan_rvv10_gap_without_spin_orbit_coupling_eV": 5.57, "spin_orbit_coupling_included": false, "bare_ionisation_energy_eV": 7.94, "bare_electron_affinity_eV": 1.3}, "film": {"formula": "BaTe3", "space_group": "P-42_1m", "lattice_lengths_A": [7.971, 7.971, 4.426], "face": "(001)", "cells_in_the_ending": 1, "outer_planes_before_relaxing": "Te₂, Te at 1.7 Å, Ba₂ at 2.2 Å, Te at 2.7 Å (the cut goes through a plane of Te₄, and leaves it partly filled, with Te₂)", "on_the_relaxed_bare_face": "each element's outermost atom lies at a depth of 0.0 Å for Te and 2.0 Å for Ba", "note": "The lattice lengths are the unstrained crystal's, and the bare levels the strained film's.", "hse06_gap_eV": 1.38, "r2scan_rvv10_gap_without_spin_orbit_coupling_eV": 1.07, "spin_orbit_coupling_included": true, "bare_ionisation_energy_eV": 6.05, "bare_electron_affinity_eV": 4.66}, "fit": "1 cell of BaTe₃(001) on 4 of Al₂O₃(100), with [100] along [021], in 65.1 Å² and 200 atoms; the film is strained by +3.0% and −0.5% in the plane and −0.5% along its normal", "values": {"valence_offset_eV": 1.44, "conduction_offset_eV": -3.82, "work_of_separation_J_per_m2": 0.2, "shortest_distance_across_A": 3.28, "interface_dipole_eV": -0.45, "alignment": "straddling (type I), with the lower conduction edge in BaTe₃ and the higher valence edge in BaTe₃"}, "standard_errors": {}, "definitions": {"valence_offset_eV": "The film's valence edge less the substrate's.", "conduction_offset_eV": "The film's conduction edge less the substrate's.", "work_of_separation_J_per_m2": "The energy to part the interface into two relaxed slabs, with the film still strained.", "shortest_distance_across_A": "The shortest distance between an atom of the substrate and one of the film.", "interface_dipole_eV": "How far joining raises the film's levels against the substrate's, from where a common vacuum level puts them."}, "search": ["the learned potential PET-MAD, with D3's dispersion, relaxed 32 placings, and has a work of separation of 0.17 J/m² for this one", "Al₂O₃ ends, before relaxing and in one cell of its face, in AlO₂, Al at 0.9 Å, O₂ at 2.0 Å", "BaTe₃ ends, before relaxing and in one cell of its face, in Te₂, Te at 1.7 Å, Ba₂ at 2.2 Å, Te at 2.7 Å (the cut goes through a plane of Te₄, and leaves it partly filled, with Te₂)"], "other_endings": [], "bonding": "shortest distance across 3.28 Å (Te–Al, the film's atom first); contacts within 1.17 times their covalent radii and 0.7 Å of both atoms' shortest: none", "structure": {"cell_A": [[5.806, 5.61, 0.0], [-5.806, 5.61, 0.0], [0.0, 0.0, 60.48]], "symbols": "O O Al Al O O Al Al O O O O Al Al O O Al Al O O O O Al Al O O Al Al O O O O Al Al O O Al Al O O O O Al Al O O Al Al O O O O Al Al O O Al Al O O O O Al Al O O Al Al O O O O Al Al O O Al Al O O O O Al Al O O Al Al O O O O Al Al O O Al Al O O O O Al Al O O Al Al O O O O Al Al O O Al Al O O O O Al Al O O Al Al O O O O Al Al O O Al Al O O O O Al Al O O Al Al O O O O Al Al O O Al Al O O Te Te Te Ba Ba Te Te Te Te Te Te Ba Ba Te Te Te Te Te Te Ba Ba Te Te Te Te Te Te Ba Ba Te Te Te Te Te Te Ba Ba Te Te Te", "substrate_atoms": 160, "positions_from_the_learned_potential_A": [[-1.45, 6.75, 7.38], [4.35, 4.31, 7.41], [2.9, 5.53, 7.64], [-1.45, 8.33, 8.22], [-2.9, 8.31, 9.23], [2.9, 5.56, 9.46], [4.35, 5.52, 10.43], [-2.9, 8.41, 11.12], [-1.45, 9.57, 11.21], [-1.45, 7.06, 11.31], [-2.9, 8.25, 13.06], [-0.0, 5.72, 13.19], [-1.45, 6.89, 13.23], [2.9, 4.16, 14.0], [-1.45, 9.72, 14.98], [-1.45, 7.02, 15.09], [-2.9, 6.97, 16.07], [4.35, 4.23, 16.84], [2.9, 5.41, 16.88], [-0.0, 8.49, 17.01], [-1.45, 9.67, 18.76], [-1.45, 7.14, 18.89], [-2.9, 8.32, 18.93], [4.35, 5.59, 19.7], [2.9, 5.54, 20.68], [2.9, 2.83, 20.79], [-1.45, 8.39, 21.77], [-2.9, 5.66, 22.54], [-1.45, 6.84, 22.58], [4.35, 4.31, 22.71], [2.9, 5.49, 24.46], [-0.0, 8.58, 24.57], [-1.45, 9.75, 24.65], [-2.9, 7.03, 25.36], [-1.45, 6.99, 26.34], [4.35, 4.24, 26.53], [0.01, 9.83, 27.52], [-1.45, 7.03, 28.18], [0.01, 8.25, 28.34], [0.01, 5.8, 28.41], [-4.35, 6.75, 7.38], [1.45, 4.31, 7.41], [0.0, 5.53, 7.64], [1.45, 2.72, 8.22], [0.0, 2.7, 9.23], [0.0, 5.56, 9.46], [1.45, 5.52, 10.43], [0.0, 2.8, 11.12], [1.45, 3.97, 11.21], [1.45, 1.45, 11.31], [0.0, 2.64, 13.06], [-2.9, 5.72, 13.19], [-4.35, 6.89, 13.23], [0.0, 4.16, 14.0], [1.45, 4.11, 14.98], [1.45, 1.41, 15.09], [-0.0, 1.36, 16.07], [1.45, 4.23, 16.84], [-0.0, 5.41, 16.88], [2.9, 2.88, 17.01], [1.45, 4.06, 18.76], [1.45, 1.53, 18.89], [-0.0, 2.71, 18.93], [1.45, 5.59, 19.7], [0.0, 5.54, 20.68], [-0.0, 2.83, 20.79], [1.45, 2.78, 21.77], [0.0, 0.05, 22.54], [-4.35, 6.84, 22.58], [1.45, 4.31, 22.71], [-0.0, 5.49, 24.46], [2.9, 2.97, 24.57], [1.45, 4.14, 24.65], [-0.0, 1.42, 25.36], [-4.35, 6.99, 26.31], [1.44, 4.24, 26.53], [2.9, 4.22, 27.52], [-4.35, 7.01, 28.13], [-2.92, 8.25, 28.34], [-2.9, 5.8, 28.41], [1.45, 6.75, 7.38], [-4.35, 4.31, 7.41], [0.0, 11.14, 7.64], [1.45, 8.33, 8.22], [0.0, 8.31, 9.23], [0.0, 11.17, 9.46], [-4.35, 5.52, 10.43], [0.0, 8.41, 11.12], [1.45, 9.57, 11.21], [1.45, 7.06, 11.31], [0.0, 8.25, 13.06], [2.9, 5.72, 13.19], [1.45, 6.89, 13.23], [-0.0, 9.77, 14.0], [1.45, 9.72, 14.98], [1.45, 7.02, 15.09], [-0.0, 6.97, 16.07], [-4.35, 4.23, 16.84], [-0.0, 11.02, 16.88], [-2.9, 2.88, 17.01], [1.45, 9.67, 18.76], [1.45, 7.14, 18.89], [-0.0, 8.32, 18.93], [-4.35, 5.59, 19.7], [-0.0, 11.15, 20.68], [-0.0, 8.44, 20.79], [1.45, 8.39, 21.77], [0.0, 5.66, 22.54], [1.45, 6.84, 22.58], [-4.35, 4.31, 22.71], [-0.0, 11.1, 24.46], [-2.9, 2.97, 24.56], [1.46, 9.75, 24.65], [-0.0, 7.03, 25.36], [1.45, 6.99, 26.31], [-4.34, 4.23, 26.53], [-2.9, 4.22, 27.56], [1.45, 7.01, 28.12], [2.9, 8.24, 28.39], [2.89, 5.79, 28.37], [4.35, 6.75, 7.38], [-1.45, 4.31, 7.41], [-2.9, 5.53, 7.64], [-1.45, 2.72, 8.22], [2.9, 8.31, 9.23], [-2.9, 5.56, 9.46], [-1.45, 5.52, 10.43], [2.9, 8.41, 11.12], [-1.45, 3.97, 11.21], [-1.45, 1.45, 11.31], [2.9, 8.25, 13.06], [-0.0, 0.11, 13.19], [4.35, 6.89, 13.23], [-2.9, 4.16, 14.0], [-1.45, 4.11, 14.98], [-1.45, 1.41, 15.09], [2.9, 6.97, 16.07], [-1.45, 4.23, 16.84], [-2.9, 5.41, 16.88], [-0.0, 2.88, 17.01], [-1.45, 4.06, 18.76], [-1.45, 1.53, 18.89], [2.9, 8.32, 18.93], [-1.45, 5.59, 19.7], [-2.9, 5.54, 20.68], [-2.9, 2.83, 20.79], [-1.45, 2.78, 21.77], [2.9, 5.66, 22.54], [4.35, 6.84, 22.58], [-1.45, 4.31, 22.71], [-2.9, 5.49, 24.46], [-0.01, 2.97, 24.56], [-1.45, 4.14, 24.66], [2.91, 7.03, 25.36], [4.36, 7.0, 26.34], [-1.45, 4.23, 26.55], [-0.0, 4.22, 27.56], [4.36, 7.0, 28.18], [0.01, 2.63, 28.38], [0.02, 0.18, 28.37], [0.78, 4.26, 53.09], [-3.73, 4.28, 53.1], [-1.48, 4.27, 51.47], [1.43, 7.08, 51.01], [1.42, 1.47, 51.01], [4.35, 4.26, 50.29], [4.33, 6.6, 48.76], [-1.47, 7.52, 48.77], [0.9, 4.26, 48.71], [-3.85, 4.26, 48.73], [-1.48, 4.25, 47.17], [1.43, 7.06, 46.58], [1.43, 1.45, 46.57], [4.34, 4.25, 46.07], [4.35, 6.52, 44.39], [-1.49, 7.6, 44.4], [0.84, 4.24, 44.36], [-3.79, 4.27, 44.37], [-1.48, 4.25, 42.76], [1.43, 7.06, 42.17], [1.43, 1.45, 42.17], [4.34, 4.25, 41.66], [4.35, 6.52, 39.99], [-1.49, 7.6, 39.99], [0.84, 4.24, 39.95], [-3.79, 4.27, 39.96], [-1.48, 4.25, 38.36], [1.43, 7.06, 37.77], [1.43, 1.45, 37.77], [4.34, 4.25, 37.26], [4.34, 6.55, 35.62], [-1.47, 7.56, 35.63], [0.93, 4.26, 35.53], [-3.88, 4.26, 35.55], [-1.48, 4.27, 34.09], [1.44, 7.09, 33.36], [1.44, 1.45, 33.36], [4.35, 4.24, 32.76], [4.34, 6.7, 31.39], [-1.46, 7.38, 31.39]], "relaxed_positions_A": [[-1.45, 6.75, 7.38], [4.35, 4.31, 7.41], [2.9, 5.53, 7.64], [-1.45, 8.33, 8.22], [-2.9, 8.31, 9.23], [2.9, 5.56, 9.46], [4.35, 5.52, 10.43], [-2.9, 8.41, 11.12], [-1.45, 9.57, 11.21], [-1.45, 7.06, 11.31], [-2.9, 8.25, 13.06], [0.0, 5.72, 13.19], [-1.45, 6.89, 13.23], [2.9, 4.16, 14.0], [-1.45, 9.72, 14.98], [-1.45, 7.02, 15.09], [-2.9, 6.97, 16.07], [4.35, 4.23, 16.84], [2.9, 5.41, 16.88], [0.0, 8.49, 17.01], [-1.45, 9.67, 18.76], [-1.45, 7.14, 18.89], [-2.9, 8.32, 18.93], [4.35, 5.59, 19.7], [2.9, 5.54, 20.68], [2.9, 2.83, 20.79], [-1.45, 8.39, 21.77], [-2.9, 5.66, 22.54], [-1.45, 6.84, 22.58], [4.35, 4.31, 22.71], [2.9, 5.49, 24.47], [-0.0, 8.58, 24.58], [-1.45, 9.75, 24.65], [-2.9, 7.02, 25.36], [-1.45, 6.98, 26.34], [4.35, 4.24, 26.53], [0.01, 9.83, 27.53], [-1.45, 7.03, 28.18], [0.02, 8.25, 28.34], [0.0, 5.79, 28.41], [-4.35, 6.75, 7.38], [1.45, 4.31, 7.41], [0.0, 5.53, 7.64], [1.45, 2.72, 8.22], [0.0, 2.7, 9.23], [0.0, 5.56, 9.46], [1.45, 5.52, 10.43], [0.0, 2.8, 11.12], [1.45, 3.97, 11.21], [1.45, 1.45, 11.31], [0.0, 2.64, 13.06], [-2.9, 5.72, 13.19], [-4.35, 6.89, 13.23], [0.0, 4.16, 14.0], [1.45, 4.11, 14.98], [1.45, 1.41, 15.09], [0.0, 1.36, 16.07], [1.45, 4.23, 16.84], [0.0, 5.41, 16.88], [2.9, 2.88, 17.01], [1.45, 4.06, 18.76], [1.45, 1.53, 18.89], [0.0, 2.71, 18.93], [1.45, 5.59, 19.7], [0.0, 5.54, 20.68], [0.0, 2.83, 20.79], [1.45, 2.78, 21.77], [0.0, 0.05, 22.54], [-4.35, 6.84, 22.58], [1.45, 4.31, 22.71], [-0.0, 5.48, 24.47], [2.9, 2.97, 24.58], [1.45, 4.14, 24.66], [-0.01, 1.42, 25.36], [-4.36, 6.99, 26.32], [1.44, 4.24, 26.53], [2.9, 4.22, 27.53], [-4.35, 7.01, 28.13], [-2.92, 8.25, 28.34], [-2.91, 5.79, 28.41], [1.45, 6.75, 7.38], [-4.35, 4.31, 7.41], [0.0, 11.14, 7.64], [1.45, 8.33, 8.22], [0.0, 8.31, 9.23], [0.0, 11.17, 9.46], [-4.35, 5.52, 10.43], [0.0, 8.41, 11.12], [1.45, 9.57, 11.21], [1.45, 7.06, 11.31], [0.0, 8.25, 13.06], [2.9, 5.72, 13.19], [1.45, 6.89, 13.23], [0.0, 9.77, 14.0], [1.45, 9.72, 14.98], [1.45, 7.02, 15.09], [0.0, 6.97, 16.07], [-4.35, 4.23, 16.84], [0.0, 11.02, 16.88], [-2.9, 2.88, 17.01], [1.45, 9.67, 18.76], [1.45, 7.14, 18.89], [0.0, 8.32, 18.93], [-4.35, 5.59, 19.7], [0.0, 11.15, 20.68], [0.0, 8.44, 20.79], [1.45, 8.39, 21.77], [0.0, 5.66, 22.54], [1.45, 6.84, 22.58], [-4.35, 4.31, 22.71], [-0.0, 11.1, 24.47], [-2.9, 2.97, 24.58], [1.45, 9.75, 24.66], [-0.01, 7.02, 25.36], [1.45, 6.99, 26.32], [-4.34, 4.24, 26.53], [-2.9, 4.22, 27.56], [1.45, 7.01, 28.13], [2.9, 8.24, 28.39], [2.89, 5.79, 28.37], [4.35, 6.75, 7.38], [-1.45, 4.31, 7.41], [-2.9, 5.53, 7.64], [-1.45, 2.72, 8.22], [2.9, 8.31, 9.23], [-2.9, 5.56, 9.46], [-1.45, 5.52, 10.43], [2.9, 8.41, 11.12], [-1.45, 3.97, 11.21], [-1.45, 1.45, 11.31], [2.9, 8.25, 13.06], [0.0, 0.11, 13.19], [4.35, 6.89, 13.23], [-2.9, 4.16, 14.0], [-1.45, 4.11, 14.98], [-1.45, 1.41, 15.09], [2.9, 6.97, 16.07], [-1.45, 4.23, 16.84], [-2.9, 5.41, 16.88], [0.0, 2.88, 17.01], [-1.45, 4.06, 18.76], [-1.45, 1.53, 18.89], [2.9, 8.32, 18.93], [-1.45, 5.59, 19.7], [-2.9, 5.54, 20.68], [-2.9, 2.83, 20.79], [-1.45, 2.78, 21.77], [2.9, 5.66, 22.54], [4.35, 6.84, 22.58], [-1.45, 4.31, 22.71], [-2.9, 5.48, 24.47], [-0.0, 2.97, 24.58], [-1.45, 4.14, 24.66], [2.91, 7.03, 25.36], [4.35, 7.0, 26.35], [-1.45, 4.24, 26.55], [-0.0, 4.22, 27.56], [4.35, 7.0, 28.18], [0.0, 2.63, 28.39], [0.02, 0.18, 28.37], [0.78, 4.27, 53.17], [-3.73, 4.29, 53.18], [-1.48, 4.27, 51.54], [1.43, 7.08, 51.09], [1.42, 1.47, 51.08], [4.35, 4.26, 50.37], [4.33, 6.61, 48.84], [-1.47, 7.53, 48.85], [0.9, 4.27, 48.79], [-3.85, 4.27, 48.8], [-1.48, 4.26, 47.24], [1.43, 7.07, 46.66], [1.43, 1.46, 46.65], [4.34, 4.26, 46.14], [4.35, 6.52, 44.47], [-1.49, 7.6, 44.48], [0.84, 4.25, 44.44], [-3.79, 4.28, 44.45], [-1.48, 4.26, 42.84], [1.43, 7.07, 42.25], [1.43, 1.46, 42.25], [4.34, 4.26, 41.74], [4.35, 6.52, 40.07], [-1.49, 7.6, 40.07], [0.84, 4.25, 40.03], [-3.79, 4.28, 40.04], [-1.48, 4.26, 38.44], [1.43, 7.07, 37.85], [1.43, 1.46, 37.85], [4.34, 4.26, 37.34], [4.34, 6.53, 35.7], [-1.47, 7.59, 35.7], [0.9, 4.26, 35.57], [-3.84, 4.26, 35.58], [-1.48, 4.26, 34.12], [1.44, 7.07, 33.37], [1.44, 1.45, 33.37], [4.35, 4.26, 32.88], [4.34, 6.67, 31.45], [-1.46, 7.45, 31.45]], "largest_force_eV_per_A": 0.032}, "notes_on_the_results": {"warnings": ["BaTe₃'s bare levels, and so the dipole, are those of its partly filled plane, and may be far from a real surface's. So may the line-up, where the crystals hardly bond."]}, "run_times": ["structure search with the learned potential PET-MAD and D3 (200 atoms): 519 s on 16 vCPUs (AMD EPYC).", "r²SCAN+rVV10 potentials and edges of a bulk crystal in our DFT code, 2 runs (8 to 10 atoms): 5 to 6 s each on 16 vCPUs (AMD EPYC, Intel Xeon).", "HSE06 band edges of a bulk crystal in our DFT code, 2 runs (8 to 10 atoms): 27 to 32 s each on 16 vCPUs (Intel Xeon).", "r²SCAN+rVV10 relaxation of a slab in our DFT code, 3 runs (40 to 200 atoms): 63 to 396 s each on 16 vCPUs (AMD EPYC, Intel Xeon).", "r²SCAN+rVV10 single point of a slab in our DFT code, 3 runs (40 to 200 atoms): 72 to 462 s each on 16 vCPUs (AMD EPYC, Intel Xeon)."]}